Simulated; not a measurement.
{"material": "Ibam Ba₂ZnBi₂(010) on P6₃mc CdSe(11-20)", "family": "junctions of semiconductors and insulators", "design": {"substrate": "CdSe", "film": "Ba2ZnBi2", "fit": 1}, "method": "One abrupt interface between two stoichiometric slabs in vacuum, at 0 K, with the film strained to the substrate. Indices are on the axes of each space group's standard setting. Each crystal was relaxed beforehand in r²SCAN+rVV10 in VASP. The learned potential PET-MAD ranked its faces and endings, and with D3 chose the arrangement, and but for magnetic metals and some other magnets set the film's thinning and inner displacements and each slab's far face, which DFT holds as they are. r²SCAN+rVV10 in our DFT code (PAW, 480 eV, dipole correction) relaxed up to 6 Å on each side of the interface, and the same atoms of each slab alone, for up to three pairs of endings. The values are those of the pair with the highest work of separation less the cost of its two cuts, which is the potential's less what the bare slabs gain in DFT. Band edges are those of the unstrained bulk crystals in HSE06, plus any spin–orbit shift from r²SCAN in VASP, lined up by the atoms' potentials in each slab's middle, and followed to the interface along any field there.", "check_against_measurements": {"summary": "The valence offsets were compared with published measurements on 103 pairs, whatever face was measured, and the conduction offsets on 40, many of them derived from measured gaps. They were 0.91 and 0.93 eV off (root mean square). Half of the valence offsets were within 0.38 eV, but 19 missed by over 1 eV, and the worst by 3.9 eV. Sorted afterwards, those with a face that is said to be made neutral by a partly filled plane, or with a warning of a field, did no better than predicting no change, and those with a gap of over 6 eV were about 1.2 eV off. The work and the dipole are unchecked. About a fifth of the library was added after this comparison: most of its magnets, ordered alloys and semimetals, every crystal of over 24 atoms, and those with Pr, Nd or a noble gas.", "properties": {"valence offset": {"bar": "missed, with a mean error in a change of 0.92 eV, against a bar of 0.35 and 1.76 for predicting no change", "least_change_taken_as_resolved": "0.95 eV"}, "conduction offset": {"bar": "missed, with a mean error in a change of 0.70 eV, against a bar of 0.35 and 1.42 for predicting no change", "least_change_taken_as_resolved": "0.95 eV"}}}, "known_limit": "Our DFT code often warns that a k-mesh, which is shifted off Γ, lacks the crystal's symmetry. For 107 bulk crystals with that warning, the HSE06 gaps were within 0.1 eV of VASP's. Its effect on the slabs is untested.", "warnings": ["Spin–orbit coupling may close or invert Ba₂ZnBi₂'s gap, which these edges don't allow for, so they may be out by a few tenths of an eV.", "Nothing tests how far the two crystals would react in time, or whether this interface could be grown. Other faces, endings or oxygen contents can give very different values."], "substrate": {"formula": "CdSe", "space_group": "P6_3mc", "lattice_lengths_A": [4.328, 4.328, 7.049], "face": "(11-20)", "cells_in_the_ending": 1, "outer_planes_before_relaxing": "Cd₂Se₂, Cd₂Se₂ at 2.2 Å", "on_the_relaxed_bare_face": "each element's outermost atom lies at a depth of 0.0 Å for Se and 0.7 Å for Cd", "hse06_gap_eV": 1.46, "r2scan_rvv10_gap_without_spin_orbit_coupling_eV": 1.08, "spin_orbit_coupling_included": true, "bare_ionisation_energy_eV": 6.15, "bare_electron_affinity_eV": 4.69}, "film": {"formula": "Ba2ZnBi2", "space_group": "Ibam", "lattice_lengths_A": [7.304, 14.387, 7.094], "face": "(010)", "cells_in_the_ending": 1, "outer_planes_before_relaxing": "Ba₂, Bi₂ at 0.3 Å, Zn₂ at 1.9 Å", "on_the_relaxed_bare_face": "each element's outermost atom lies at a depth of 0.0 Å for Ba, 0.2 Å for Bi and 1.8 Å for Zn", "note": "The lattice lengths are the unstrained crystal's, and the bare levels the strained film's.", "hse06_gap_eV": 0.03, "r2scan_rvv10_gap_without_spin_orbit_coupling_eV": 0.37, "spin_orbit_coupling_included": true, "bare_ionisation_energy_eV": 2.63, "bare_electron_affinity_eV": 2.6}, "fit": "1 cell of Ba₂ZnBi₂(010) on 1 of CdSe(11-20), with [001] along [0001], in 52.8 Å² and 84 atoms; the film is strained by +2.6% and −0.6% in the plane and −0.4% along its normal", "values": {"valence_offset_eV": 1.22, "conduction_offset_eV": -0.2, "work_of_separation_J_per_m2": 0.78, "shortest_distance_across_A": 3.01, "interface_dipole_eV": -2.29, "alignment": "straddling (type I), with the lower conduction edge in Ba₂ZnBi₂ and the higher valence edge in Ba₂ZnBi₂"}, "standard_errors": {}, "definitions": {"valence_offset_eV": "The film's valence edge less the substrate's.", "conduction_offset_eV": "The film's conduction edge less the substrate's.", "work_of_separation_J_per_m2": "The energy to part the interface into two relaxed slabs, with the film still strained.", "shortest_distance_across_A": "The shortest distance between an atom of the substrate and one of the film.", "interface_dipole_eV": "How far joining raises the film's levels against the substrate's, from where a common vacuum level puts them."}, "search": ["the learned potential PET-MAD, with D3's dispersion, relaxed 32 placings, and has a work of separation of 0.80 J/m² for this one", "CdSe ends, before relaxing and in one cell of its face, in Cd₂Se₂, Cd₂Se₂ at 2.2 Å", "Ba₂ZnBi₂ ends, before relaxing and in one cell of its face, in Ba₂, Bi₂ at 0.3 Å, Zn₂ at 1.9 Å"], "other_endings": [], "bonding": "shortest distance across 3.01 Å (Bi–Cd, the film's atom first); contacts within 1.17 times their covalent radii and 0.7 Å of both atoms' shortest: Bi–Cd 3.8 per nm² at 3.01 Å, Ba–Se 3.8 per nm² at 3.08 Å", "structure": {"cell_A": [[7.049, 0.0, 0.0], [0.0, 7.497, 0.0], [0.0, 0.0, 64.0]], "symbols": "Cd Cd Se Se Cd Cd Se Se Cd Cd Se Se Cd Cd Se Se Cd Cd Se Se Cd Cd Se Se Cd Cd Se Se Cd Cd Se Se Cd Cd Se Se Cd Cd Se Se Cd Cd Se Se Ba Ba Bi Bi Zn Zn Bi Bi Ba Ba Ba Ba Bi Bi Zn Zn Bi Bi Ba Ba Ba Ba Bi Bi Zn Zn Bi Bi Ba Ba Ba Ba Bi Bi Zn Zn Bi Bi Ba Ba", "substrate_atoms": 44, "positions_from_the_learned_potential_A": [[6.67, 4.56, 7.81], [3.14, 2.93, 7.81], [4.26, 5.13, 7.12], [0.74, 2.36, 7.12], [7.03, 1.24, 9.36], [3.5, 6.25, 9.36], [4.35, 1.27, 9.45], [0.82, 6.22, 9.45], [7.02, 4.98, 11.63], [3.49, 2.51, 11.63], [4.36, 5.01, 11.57], [0.84, 2.48, 11.57], [7.05, 1.25, 13.75], [3.52, 6.25, 13.75], [4.39, 1.25, 13.75], [0.87, 6.25, 13.75], [7.05, 5.0, 15.92], [3.52, 2.5, 15.92], [4.39, 5.0, 15.92], [0.87, 2.5, 15.92], [7.05, 1.25, 18.08], [3.52, 6.25, 18.08], [4.39, 1.25, 18.08], [0.87, 6.25, 18.08], [7.05, 5.0, 20.25], [3.52, 2.5, 20.25], [4.39, 5.0, 20.25], [0.87, 2.5, 20.25], [7.05, 1.25, 22.41], [3.52, 6.25, 22.41], [4.39, 1.25, 22.41], [0.87, 6.25, 22.41], [0.07, 4.99, 24.6], [3.56, 2.49, 24.6], [4.46, 4.99, 24.52], [0.92, 2.5, 24.53], [0.01, 1.17, 26.6], [3.55, 6.31, 26.58], [4.42, 1.29, 26.8], [0.92, 6.21, 26.83], [0.1, 4.88, 29.01], [3.63, 2.61, 29.0], [4.5, 5.08, 28.7], [0.99, 2.42, 28.71], [0.44, 5.32, 56.88], [3.96, 2.1, 56.88], [3.96, 5.93, 56.65], [0.43, 1.5, 56.65], [2.2, 7.46, 55.0], [5.72, 7.46, 55.0], [3.96, 1.52, 53.4], [0.44, 5.9, 53.4], [0.43, 2.17, 53.07], [3.96, 5.25, 53.07], [3.96, 1.5, 49.76], [0.43, 5.92, 49.76], [0.44, 2.18, 49.46], [3.96, 5.24, 49.46], [5.72, 3.71, 47.83], [2.2, 3.71, 47.83], [0.43, 5.24, 46.2], [3.96, 2.18, 46.2], [3.96, 5.92, 45.91], [0.44, 1.5, 45.9], [0.44, 5.24, 42.59], [3.96, 2.18, 42.59], [3.96, 5.93, 42.29], [0.43, 1.49, 42.3], [2.2, 7.45, 40.67], [5.72, 7.46, 40.67], [3.96, 1.49, 39.04], [0.44, 5.93, 39.04], [0.43, 2.17, 38.74], [3.96, 5.25, 38.74], [3.94, 1.51, 35.44], [0.41, 5.94, 35.44], [0.42, 2.2, 35.11], [3.93, 5.24, 35.1], [5.69, 3.74, 33.45], [2.18, 3.72, 33.45], [0.42, 5.36, 31.93], [3.95, 2.1, 31.93], [3.9, 5.98, 31.57], [0.39, 1.49, 31.57]], "relaxed_positions_A": [[6.67, 4.56, 7.81], [3.14, 2.93, 7.81], [4.26, 5.13, 7.12], [0.74, 2.36, 7.12], [7.03, 1.24, 9.36], [3.5, 6.25, 9.36], [4.35, 1.27, 9.45], [0.82, 6.22, 9.45], [7.02, 4.98, 11.63], [3.49, 2.51, 11.63], [4.36, 5.01, 11.57], [0.84, 2.48, 11.57], [7.05, 1.25, 13.75], [3.52, 6.25, 13.75], [4.39, 1.25, 13.75], [0.87, 6.25, 13.75], [7.05, 5.0, 15.92], [3.52, 2.5, 15.92], [4.39, 5.0, 15.92], [0.87, 2.5, 15.92], [7.05, 1.25, 18.08], [3.52, 6.25, 18.08], [4.39, 1.25, 18.08], [0.87, 6.25, 18.08], [7.05, 5.0, 20.25], [3.52, 2.5, 20.25], [4.39, 5.0, 20.25], [0.87, 2.5, 20.25], [7.05, 1.25, 22.41], [3.52, 6.25, 22.41], [4.39, 1.25, 22.41], [0.87, 6.25, 22.41], [0.05, 5.0, 24.61], [3.57, 2.5, 24.61], [4.45, 4.99, 24.52], [0.92, 2.5, 24.52], [0.01, 1.17, 26.59], [3.54, 6.32, 26.58], [4.44, 1.3, 26.8], [0.91, 6.2, 26.81], [0.1, 4.85, 28.99], [3.63, 2.64, 28.99], [4.52, 5.09, 28.68], [1.0, 2.4, 28.69], [0.43, 5.33, 56.88], [3.95, 2.11, 56.88], [3.95, 5.94, 56.65], [0.42, 1.52, 56.65], [2.19, 7.47, 54.99], [5.71, 7.47, 54.99], [3.95, 1.53, 53.39], [0.43, 5.91, 53.4], [0.42, 2.18, 53.07], [3.95, 5.26, 53.07], [3.95, 1.51, 49.76], [0.42, 5.93, 49.76], [0.43, 2.19, 49.46], [3.95, 5.25, 49.46], [5.71, 3.72, 47.83], [2.19, 3.72, 47.83], [0.42, 5.25, 46.2], [3.95, 2.19, 46.2], [3.95, 5.93, 45.9], [0.43, 1.51, 45.9], [0.43, 5.25, 42.59], [3.95, 2.19, 42.59], [3.95, 5.94, 42.29], [0.43, 1.5, 42.29], [2.19, 7.46, 40.66], [5.71, 7.47, 40.66], [3.95, 1.5, 39.04], [0.43, 5.94, 39.03], [0.42, 2.18, 38.74], [3.95, 5.26, 38.73], [3.93, 1.54, 35.44], [0.41, 5.92, 35.44], [0.41, 2.21, 35.12], [3.93, 5.25, 35.12], [5.69, 3.74, 33.47], [2.17, 3.72, 33.47], [0.42, 5.36, 31.94], [3.94, 2.11, 31.93], [3.9, 5.95, 31.58], [0.38, 1.52, 31.57]], "largest_force_eV_per_A": 0.022}, "run_times": ["structure search with the learned potential PET-MAD and D3 (84 atoms): 179 s on 16 vCPUs (AMD EPYC).", "r²SCAN+rVV10 potentials and edges of a bulk crystal in our DFT code, 2 runs (4 to 10 atoms): 6 to 13 s each on 16 vCPUs (AMD EPYC).", "HSE06 band edges of a bulk crystal in our DFT code, 2 runs (4 to 10 atoms): 21 to 26 s each on 16 vCPUs (AMD EPYC, Intel Xeon).", "r²SCAN+rVV10 relaxation of a slab in our DFT code, 3 runs (40 to 84 atoms): 35 to 128 s each on 16 vCPUs (AMD EPYC, Intel Xeon).", "r²SCAN+rVV10 single point of a slab in our DFT code, 3 runs (40 to 84 atoms): 105 to 442 s each on 16 vCPUs (AMD EPYC, Intel Xeon)."]}